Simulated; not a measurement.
{"series": "Pairs of W on a site of Hf with a defect on a site of Hf in polar Hf0.5Zr0.5O2 with its cations ordered, at the charge -2", "what_changes": "the partner", "about": "These values are gathered from the members' own records, and the series may have further members that aren't given here. A pair of members is compared in the methods that have both. The methods disagree on it if two put it in opposite orders, each by more than any stated margin, and it's otherwise too close to tell if one is within that margin. Signs are counted likewise. A percentage is null where the mean size is within the margin. Agreement between methods doesn't show that they're right.", "quantities": [{"quantity": "the relaxation volume with the Fermi level tied to the valence band's edge, in Å³", "methods_and_checks": ["Plane-wave PAW DFT, from supercells' stresses, with each method on its own lattice. Against measurements, and as a share of their mean size, HSE06 missed the volumes of 12 dopants in Si, Ge, GaAs and diamond by 20% on average, the pressure shifts of 16 levels in Si, Ge, GaAs and InP by 19%, and the traceless dipoles of 6 defects in Si and diamond by 26%, with every clear sign right. Most of those levels' shifts are largely the band's own. No other host was checked, and so no oxide or nitride."], "members": [{"member": "Mg on a site of Hf", "HSE06": -0.5, "DD-r²SCAN": -0.2, "r²SCAN": -0.2}, {"member": "Sr on a site of Hf", "HSE06": 12.4, "DD-r²SCAN": 12.8, "r²SCAN": 13.0}, {"member": "a vacancy of Hf", "HSE06": 4.0, "DD-r²SCAN": 3.5, "r²SCAN": 3.7}], "agreement": {"margin": 0.7, "all methods": {"on_each_member's_sign": {"agree": 2, "disagree": 0, "too_close_to_tell": 1}, "on_each_pair's_order": {"agree": 3, "disagree": 0}}, "DD-r²SCAN against HSE06": {"on_each_member's_sign": {"agree": 2, "disagree": 0, "too_close_to_tell": 1}, "on_each_pair's_order": {"agree": 3, "disagree": 0}, "mean_difference": 0.0667, "mean_absolute_difference_as_percent_of_the_mean_size": 7.1, "mean_absolute_difference_in_changes_between_members_as_percent_of_their_mean_size": 7.0}, "r²SCAN against HSE06": {"on_each_member's_sign": {"agree": 2, "disagree": 0, "too_close_to_tell": 1}, "on_each_pair's_order": {"agree": 3, "disagree": 0}, "mean_difference": 0.2, "mean_absolute_difference_as_percent_of_the_mean_size": 7.1, "mean_absolute_difference_in_changes_between_members_as_percent_of_their_mean_size": 7.0}}}]}